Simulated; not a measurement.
{"formula": "CdV2O2F8", "space_group": "P-1", "property": "effective masses", "method": {"name": "r²SCAN+rVV10 without spin–orbit coupling or phonons, as the bare bands' conductivity masses, averaged over each edge's carriers at 300 K", "program": "The DFT code and BoltzTraP2 26.3.1"}, "notes": ["A carrier's mass is the harmonic mean over directions.", "The distance to the next band is the least at one k-point, among the states within 0.1 eV of the edge.", "A density-of-states mass gives the effective density of states at 300 K, and can lie under the conductivity mass where a band isn't parabolic.", "Values are capped at 50 mₑ. A heavier mass is only rough, and the interpolation's noise can make it far too light.", "Coordinates of k are in the reciprocal axes of the conventional cell.", "The remaining notes are on the crystal's structure and ground state.", "In our tests on thirteen oxides of pentavalent V, the gap in r²SCAN was from 13% narrower than the measured one to 30% wider, and more often wider."], "caution": "Some of these results are doubtful; see the notes after them.", "structure": {"cell": {"a": 5.143, "b": 4.84, "c": 7.086, "alpha": 74.17, "beta": 73.78, "gamma": 87.96}, "sites": [["Cd", "1a", 0, 0, 0], ["V", "2i", 0.3457, 0.3504, 0.2512], ["O", "2i", 0.2833, 0.3735, 0.4731], ["F", "2i", 0.0728, 0.5539, 0.1644], ["F", "2i", 0.1528, 0.0329, 0.2719], ["F", "2i", 0.3526, 0.8575, 0.7725], ["F", "2i", 0.4328, 0.3282, 0.9059]], "relaxed_in": "r²SCAN+rVV10", "starting_structure": "a guess, made by putting other elements into another crystal's structure, and relaxing or resizing it with learned potentials"}, "values": {"electron_mass_mₑ": 40, "electron_masses_by_direction_mₑ": {"at 2° from a": 17, "at 3° from b": "over 50", "at 3° from the normal to the ab plane": "over 50"}, "electron_mass_within_layers_mₑ": 27, "electron_density_of_states_mass_mₑ": 36, "effective_density_of_conduction_states_at_300_K_per_cm3": 5.4e+21, "conduction_bottom_at": "zone-boundary point k = (0, 0.5, 0)", "distance_to_the_next_conduction_band_eV": 0.0, "hole_mass_mₑ": 8.4, "hole_masses_by_direction_mₑ": {"at 8° from [110]": 3.5, "at 11° from [1−1−1]": 21, "at 10° from [01−1]": 42}, "hole_mass_within_layers_mₑ": 6.2, "hole_density_of_states_mass_mₑ": 14, "effective_density_of_valence_states_at_300_K_per_cm3": 1.3e+21, "valence_top_at": "zone-boundary point k = (0, 0.5, 0)", "distance_to_the_next_valence_band_eV": 0.03}, "ground_state": {"method": "r²SCAN+rVV10", "program": "dft", "energy_above_hull_meV_per_atom": 0, "magnetic_order": "none"}, "notes_on_the_results": {"notes": ["Electrons, whose edge lies at the zone-boundary point k = (0, 0.5, 0): 16.6 mₑ at 2° from a, 77 at 3° from b and 760 at 3° from the normal to the ab plane, with a harmonic mean of 40.3. Within the layers the mass runs from 16.6 mₑ at 2° from a to 77 along b, with a harmonic mean of 27.3, or 24.9 with the heavier counted as 50. Their density-of-states mass, with all bands and valleys, is 35.9 mₑ. At the edge's own wavevector, the next band lies 0.03 eV higher. Among the states within 0.1 eV of the edge, that vertical distance falls to zero.", "The remaining notes are on the crystal's structure and ground state.", "The crystal's relaxation moved far from the starting structure."], "on_the_method": {"known_error": "We have no test on bands as narrow as its electrons' and holes', whose masses depend strongly on the functional, and whose real carriers often hop as small polarons."}}, "run_times": {"this_property": ["r²SCAN+rVV10 single point with band energies, 4 runs (13 atoms, 72 k-points): from 7 s (bands at 320 k-points) to 21 s (bands at 182 k-points) on 16 vCPUs, summing to 61 s.", "r²SCAN+rVV10 single point with band energies (13 atoms, 72 k-points, bands at 1 k-point): 13 s on 4 vCPUs (Intel Xeon).", "BoltzTraP2, band interpolation and Boltzmann transport (13 atoms, 6 bands, 447 irreducible k-points): 7 s on 4 vCPUs (AMD EPYC).", "Together these used 18 vCPU-minutes."]}}